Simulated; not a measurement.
{"property": "local vibrational modes of a defect", "host": "bixbyite Sc₂O₃", "formula": "Sc2O3", "defect": "an interstitial H paired with an interstitial H", "symbol": "H_i–H_i", "charge": "0", "space_group_of_the_host": "Ia-3", "series": ["Local modes of an interstitial H paired with another defect, in bixbyite Sc₂O₃", "Local modes of H_i–H_i in bixbyite Sc₂O₃, by charge", "Local modes of H_i–H_i(0) across hosts"], "method": "Every value is calculated by DFT, and not measured, in the plane-wave PAW program VASP 6.6.1, and is in the meta-GGA r²SCAN unless it's under another method's name. The cell has 80 sites, on the lattice of r²SCAN in our DFT code, with one mean-value k-point, a cutoff of 500 eV and the PAW files H_GW, O_GW_new and Sc_sv_GW. Each run began with a rough one in PBEsol. The form and spin that it starts from were the lowest at this charge in HSE06, in a search of many sites, shapes and spins in our DFT code, on an earlier build, in which this charge is stable for some Fermi levels. That leaves out states whose carrier spreads into the host's bands. Such a search misses a lower form in about 4% of cases. r²SCAN relaxed that start, and moved each light atom (H#2 and H#1) by ±0.02 Å along three axes. The other force constants began as the perfect supercell's in r²SCAN, with guessed springs for new bonds. Those that a local mode needs were then calculated, by further moves along it, until at least 95% of it lay along calculated moves. That analysis is by our own code. To compare methods, the screened hybrid HSE06 and the GGAs PBEsol and RPBE were each set to relax the defect in that cell, and to move it there along the highest of those modes, up to three (only the highest of a degenerate set), allowing for a small change in their shape. All keep that one lattice. Each method's own would change its values. A stretch's anharmonic levels solve Schrödinger's equation on r²SCAN's curve along that mode alone. That leaves out its coupling to bends, rotation and the neighbours' own motion, which matters most for H between two atoms or in a strong hydrogen bond. There is no dispersion term, spin–orbit coupling, temperature or zero-point expansion of the lattice.", "lab_check": "For modes of H, r²SCAN passed a check against 43 measured lines, mostly stretches, in Si, Ge, III–V and II–VI compounds and oxides. Taking the anharmonic fundamental where one is given, it was 3.3% off on average and 12% at worst, and its changes between defects in one host were 15% off, with the right sign in all 61 that were over 3%. Ten of those stretches have only a harmonic value, which was 5% too high on average. With the same anharmonic shifts, HSE06 was about 4% off (mostly too high), PBEsol 6% (mostly too low) and RPBE 3%. Over both H and heavier atoms, 45 isotope shifts were 4.6% off. Most of the measured lines were read in abstracts, reviews and tables, and no mode in a gap of the host's bands was among them.", "known_error": "In 95 defects in oxides, nitrides and other crystals with wide gaps, a cell of about twice this size changed local modes by 0.5% on average and 2.6% at most, but for one that relaxed otherwise. A 2×2×2 k-mesh changed those of about 120 defects by 0.2% on average and 3% at most. Harder PAW files at 950 eV changed 115 defects' modes by 0.5% on average and 7% at most. Moving every atom changed three defects' by at most 0.2%. A mode near a band's edge can count as local in one cell and not in another, and one can be missed if it's weakly localised, above all in a gap, or if it lies mostly on a displaced neighbour. Under 1,000 cm⁻¹ HSE06's values, which come from its forces, are now and then rough. ", "definitions": "A local mode here lies outside the perfect crystal's phonon bands (over 1% above their top, or in a gap and 2.5% clear of them), and has at least 30% of its kinetic energy on the light atoms and their neighbours. The defect's other atoms may have modes of their own, which are given apart, and only where they were calculated and lie over 2% above the bands. The point group is that of the atoms within about 3 Å of the defect, to 0.05 Å. Modes that it makes degenerate are given as one, at their mean, since the cell's shape and its k-points can split them, and can lower the point group too. Wavenumbers are harmonic unless they're called anharmonic, and are for each element's commonest isotope. Whether a mode shows in infrared absorption or Raman scattering isn't calculated. A light atom's force constants and own wavenumbers are with every other atom held, along its three principal axes, and aren't lines of a spectrum. Its quartiles are those of the wavenumbers among which its kinetic energy along that axis is shared once all atoms move. Inside the host's bands these are rough, since they rest mostly on the perfect crystal's force constants, and are no sharp lines. A small v is a vacancy.", "notes": ["In the search r²SCAN preferred a somewhat different structure, so in r²SCAN this one may be metastable."], "structure_in_r²SCAN": {"shape": "One H lies between the sites, with 1 H at 0.74 Å, 4 O at 2.08 to 2.35 Å and 3 Sc at 2.18 to 2.28 Å. One H lies between the sites, with 1 H at 0.74 Å, 3 O at 1.96 to 2.23 Å and 3 Sc at 2.15 to 2.22 Å. Those two atoms are 0.74 Å apart.", "point_group": "C1", "atoms_Å": {"H#1": "0.000 0.000 0.000", "H#2": "-0.115 -0.553 0.478", "Sc#3": "1.608 -1.536 1.299", "Sc#4": "1.250 1.322 -1.203", "Sc#5": "-1.252 0.942 1.646", "Sc#6": "-1.247 -1.511 -1.171"}, "largest_force_left_eV/Å": 0.007}, "electrons_in_r²SCAN": {"net_spin_μB": 0, "least_gap_within_one_spin_at_the_k_point_eV": 4.68, "energies_of_other_net_spins_above_it_unrelaxed_eV": {"2 μB": 4.7}}, "top_of_the_host's_phonon_bands_in_r²SCAN": "703 cm⁻¹, from the force constants of a perfect cell of 160 sites. Those lack the long-range field of the longest longitudinal optical waves, which may lie higher, or in a gap. Without that field a gap among the optical bands can also close, and a mode in it then isn't listed.", "local_modes": [{"r²SCAN_wavenumber_cm⁻¹": 4295, "degeneracy": 1, "lies": "511% above the host's phonon bands", "motion": "It mainly stretches H#2–H#1.", "shares_of_its_kinetic_energy": {"H#1": 0.52, "H#2": 0.48}, "moves_for_a_longest_of_1": {"H#1": "0.17 0.74 -0.65", "H#2": "-0.14 -0.72 0.62"}, "changes_of_bonds_with_those_moves": {"H#1–H#2": 1.96, "H#2–Sc#3": -0.46, "H#1–Sc#4": -0.91, "H#1–Sc#5": 0.26, "H#1–Sc#6": 0.26}, "direction_of_H#1's_move": "11° from a ⟨110⟩ direction", "isotopes_in_r²SCAN": [{"change": "D in place of H at H#2 and H#1", "wavenumber_cm⁻¹": 3039, "shift_cm⁻¹": -1256.8, "ratio_of_H's_to_D's": 1.414}], "anharmonic_in_r²SCAN": {"fundamental_cm⁻¹": 4060, "change_from_the_harmonic_%": -5.5, "first_overtone_cm⁻¹": 7882, "fundamental_with_D_cm⁻¹": 2921, "ratio_of_H's_to_D's": 1.39, "change_in_H#2–H#1_in_Å_and_energy_in_eV": ["-0.318 4.266", "-0.159 0.640", "0.000 0.000", "0.159 0.313", "0.318 0.939", "0.476 1.629", "0.635 2.290"]}, "by_method_cm⁻¹": {"r²SCAN": 4295, "HSE06": 4332, "PBEsol": 3969, "RPBE": 4219}, "methods'_range_as_%_of_their_mean": 8.6}, {"r²SCAN_wavenumber_cm⁻¹": 1094, "degeneracy": 1, "lies": "56% above the host's phonon bands", "motion": "The H₂ molecule both rattles and turns, and its turning is far from harmonic.", "shares_of_its_kinetic_energy": {"H#2": 0.85, "H#1": 0.13}, "moves_for_a_longest_of_1": {"H#1": "0.11 0.30 -0.22", "H#2": "-0.85 0.45 -0.28"}, "changes_of_bonds_with_those_moves": {"H#2–Sc#3": 1.0, "H#2–Sc#5": -0.59, "H#2–Sc#6": -0.45, "H#1–Sc#4": -0.37, "H#1–Sc#6": 0.14}, "direction_of_H#2's_move": "24° from a ⟨110⟩ direction", "isotopes_in_r²SCAN": [{"change": "D in place of H at H#2 and H#1", "wavenumber_cm⁻¹": 784, "shift_cm⁻¹": -310.3, "ratio_of_H's_to_D's": 1.396}], "by_method_cm⁻¹": {"r²SCAN": 1094, "HSE06": 1101, "PBEsol": 1065, "RPBE": 1078}, "methods'_range_as_%_of_their_mean": 3.4}, {"r²SCAN_wavenumber_cm⁻¹": 903, "degeneracy": 1, "lies": "28% above the host's phonon bands", "motion": "The H₂ molecule mainly rattles as a whole.", "shares_of_its_kinetic_energy": {"H#1": 0.54, "H#2": 0.4}, "moves_for_a_longest_of_1": {"H#1": "-0.87 -0.25 0.42", "H#2": "-0.62 -0.26 0.54"}, "changes_of_bonds_with_those_moves": {"H#2–Sc#3": 0.17, "H#2–Sc#5": -0.43, "H#1–Sc#4": 0.9, "H#1–Sc#5": -0.68, "H#1–Sc#6": -0.43}, "direction_of_H#1's_move": "24° from a ⟨110⟩ direction", "isotopes_in_r²SCAN": [{"change": "D in place of H at H#2 and H#1", "no_value": "It then mixes with other modes, or no longer counts as local."}], "by_method_cm⁻¹": {"r²SCAN": 903, "HSE06": 891, "PBEsol": 859, "RPBE": 882}, "methods'_range_as_%_of_their_mean": 5.0}, {"r²SCAN_wavenumber_cm⁻¹": 749, "degeneracy": 1, "lies": "7% above the host's phonon bands", "motion": "The H₂ molecule mainly rattles as a whole.", "shares_of_its_kinetic_energy": {"H#2": 0.64, "H#1": 0.15}, "moves_for_a_longest_of_1": {"H#1": "0.16 0.34 0.31", "H#2": "0.17 0.68 0.71"}, "changes_of_bonds_with_those_moves": {"H#2–Sc#5": -0.76, "H#2–Sc#6": 0.92, "H#1–Sc#4": -0.12, "H#1–Sc#5": -0.29, "H#1–Sc#6": 0.48}, "direction_of_H#2's_move": "10° from a ⟨110⟩ direction", "isotopes_in_r²SCAN": [{"change": "D in place of H at H#2 and H#1", "no_value": "It then mixes with other modes, or no longer counts as local."}]}], "light_atoms_in_r²SCAN": [{"atom": "H#2", "neighbours_Å": {"H#1": 0.74, "Sc#3": 2.147, "Sc#5": 2.212, "Sc#6": 2.218}, "principal_axes": [{"axis": "-0.12 -0.75 0.65", "force_constant_eV/Å²": 34.2, "own_wavenumber_cm⁻¹": 3036}, {"axis": "-0.99 0.16 0.00", "force_constant_eV/Å²": 3.76, "own_wavenumber_cm⁻¹": 1007}, {"axis": "0.10 0.64 0.76", "force_constant_eV/Å²": 1.82, "own_wavenumber_cm⁻¹": 700}], "harmonic_zero_point_energy_saved_by_D_meV": 73}, {"atom": "H#1", "neighbours_Å": {"H#2": 0.74, "Sc#4": 2.181, "Sc#5": 2.273, "Sc#6": 2.282}, "principal_axes": [{"axis": "-0.19 -0.74 0.65", "force_constant_eV/Å²": 36.8, "own_wavenumber_cm⁻¹": 3153}, {"axis": "-0.75 -0.31 -0.58", "force_constant_eV/Å²": 1.49, "own_wavenumber_cm⁻¹": 633}, {"axis": "-0.63 0.60 0.50", "force_constant_eV/Å²": 1.27, "own_wavenumber_cm⁻¹": 585}], "harmonic_zero_point_energy_saved_by_D_meV": 66}], "bonds_by_method_Å": {"H#1–H#2": {"r²SCAN": 0.74, "HSE06": 0.743, "PBEsol": 0.771, "RPBE": 0.746}}, "host_crystal": {"primitive_cell_Å": ["4.9169 4.9169 4.9169", "4.9169 -4.9169 -4.9169", "-4.9169 4.9169 -4.9169"], "supercell_matrices": {"80 sites": [[1, 0, 1], [0, 1, 1], [-1, -1, 0]]}}, "run_times": ["r²SCAN relaxation, force constants and local modes, in VASP, in the small cell (82 atoms): 3,726 s on 16 vCPUs (AMD EPYC).", "HSE06 relaxation and displacements, in VASP, in the small cell (82 atoms): 4,065 s on 32 vCPUs (AMD EPYC).", "PBEsol relaxation and displacements, in VASP, in the small cell (82 atoms): 666 s on 16 vCPUs (AMD EPYC).", "RPBE relaxation and displacements, in VASP, in the small cell (82 atoms): 778 s on 16 vCPUs (AMD EPYC).", "r²SCAN single point at another spin, in VASP, in the small cell (82 atoms): 220 s on 16 vCPUs (AMD EPYC)."]}